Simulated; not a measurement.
{"material": "CaPd2P2", "structure_type": "space group I4/mmm", "space_group": "I4/mmm (139)", "method": "Plane-wave PAW DFT, on a perfect, fully ordered crystal. r²SCAN, PBEsol and RPBE each relaxed it at 0 K within its space group, and searched its primitive cell for a lower electronic or magnetic state. Each keeps its own lattice. The main method is r²SCAN, whose lattice and moments any further method takes, with no such search. Spin–orbit coupling is left out unless it's named. The values are thermal means at 295 K over the interpolated bands' Fermi surface, of both spins. ρλ is the resistivity times the mean free path if every state has the same path, and at equal specularity and reflection a lower one usually means that walls and grain boundaries cost less. Its mean is that of the mean conductivity. The ballistic conductance is per area of the named plane. Sheets are counted in the double-zone scheme where the space group sticks bands together. A separate HSE06 run did search for a lower state, and the doubts give its result. These values have no lab check of their own.", "conventional_cell_by_method": {"r²SCAN": {"a_A": 4.1435, "c_A": 9.704}, "PBEsol": {"a_A": 4.1147, "c_A": 9.6127}, "RPBE": {"a_A": 4.2219, "c_A": 9.7824}}, "primitive_cell_in_r²SCAN": {"vectors_A": [[-2.0717, 2.0717, 4.852], [2.0717, -2.0717, 4.852], [2.0717, 2.0717, -4.852]], "fractional_sites": [["Ca", 0.0, 0.0, 0.0], ["Pd", 0.75, 0.25, 0.5], ["Pd", 0.25, 0.75, 0.5], ["P", 0.3883, 0.3883, 0.0], ["P", 0.6117, 0.6117, 0.0]]}, "by_method": {"r²SCAN": {"rho_lambda_1e-16_ohm_m2": {"along a": 16.3, "along c": 9.63, "mean": 13.2}, "ballistic_conductance_1e15_S_m2": {"(001)": 0.661, "(100)": 0.486, "(110)": 0.501, "(101)": 0.534, "(111)": 0.515, "mean over all planes": 0.567}, "area_of_both_spins_per_A2": 23.1, "mean_speed_1e5_m_s": 7.0, "states_per_eV_and_atom": 0.347}, "PBEsol": {"rho_lambda_1e-16_ohm_m2": {"along a": 15.8, "along c": 9.47, "mean": 12.9}, "ballistic_conductance_1e15_S_m2": {"(001)": 0.676, "(100)": 0.501, "(110)": 0.516, "(101)": 0.546, "(111)": 0.529, "mean over all planes": 0.58}, "area_of_both_spins_per_A2": 23.6, "mean_speed_1e5_m_s": 6.8, "states_per_eV_and_atom": 0.357}, "RPBE": {"rho_lambda_1e-16_ohm_m2": {"along a": 16.8, "along c": 9.72, "mean": 13.5}, "ballistic_conductance_1e15_S_m2": {"(001)": 0.657, "(100)": 0.474, "(110)": 0.486, "(101)": 0.521, "(111)": 0.501, "mean over all planes": 0.554}, "area_of_both_spins_per_A2": 22.6, "mean_speed_1e5_m_s": 6.51, "states_per_eV_and_atom": 0.381}, "r²SCAN with spin–orbit coupling": {"rho_lambda_1e-16_ohm_m2": {"along a": 16.3, "along c": 9.68, "mean": 13.3}, "ballistic_conductance_1e15_S_m2": {"(001)": 0.656, "(100)": 0.485, "(110)": 0.497, "(101)": 0.532, "(111)": 0.512, "mean over all planes": 0.565}, "area_of_both_spins_per_A2": 23.0, "mean_speed_1e5_m_s": 6.92, "states_per_eV_and_atom": 0.35}, "LAK": {"rho_lambda_1e-16_ohm_m2": {"along a": 16.2, "along c": 9.73, "mean": 13.3}, "ballistic_conductance_1e15_S_m2": {"(001)": 0.654, "(100)": 0.487, "(110)": 0.499, "(101)": 0.534, "(111)": 0.514, "mean over all planes": 0.565}, "area_of_both_spins_per_A2": 23.0, "mean_speed_1e5_m_s": 7.02, "states_per_eV_and_atom": 0.345}, "TASK": {"rho_lambda_1e-16_ohm_m2": {"along a": 16.3, "along c": 9.69, "mean": 13.3}, "ballistic_conductance_1e15_S_m2": {"(001)": 0.655, "(100)": 0.484, "(110)": 0.496, "(101)": 0.533, "(111)": 0.513, "mean over all planes": 0.565}, "area_of_both_spins_per_A2": 23.0, "mean_speed_1e5_m_s": 7.43, "states_per_eV_and_atom": 0.326}, "HSE06": {"rho_lambda_1e-16_ohm_m2": {"along a": 16.3, "along c": 9.85, "mean": 13.4}, "ballistic_conductance_1e15_S_m2": {"(001)": 0.648, "(100)": 0.485, "(110)": 0.497, "(101)": 0.531, "(111)": 0.512, "mean over all planes": 0.561}, "area_of_both_spins_per_A2": 22.9, "mean_speed_1e5_m_s": 8.16, "states_per_eV_and_atom": 0.294}}, "mean_rho_lambda": {"range_across_methods_as_percent_of_their_mean": 4.6, "over_copper's_in_the_same_functional": {"r²SCAN": 2.01, "PBEsol": 1.98, "RPBE": 1.96, "r²SCAN with spin–orbit coupling": 2.02, "LAK": 2.01, "TASK": 2.02, "HSE06": 2.03}}, "sheets_in_r²SCAN_at_0_K_with_at_least_1_percent_of_the_area": [{"copies": 1, "form": "open", "percent_of_the_area": 53.0, "mean_speed_1e5_m_s": 7.26}, {"copies": 1, "form": "open", "percent_of_the_area": 47.0, "mean_speed_1e5_m_s": 6.68}], "percent_of_the_projected_states_within_0.1_eV_of_the_Fermi_level_in_r²SCAN": {"Ca s": 1, "Ca p": 1, "Ca d": 6, "Pd s": 3, "Pd p": 4, "Pd d": 40, "P s": 4, "P p": 41, "P d": 1}, "notes_on_the_results": {"doubts": ["In HSE06 the program warned of a possible lower state, with a gap or unpaired spins, though true metals can get that warning too. A search of the primitive cell found none."]}, "run_times": ["r²SCAN relaxation of the crystal, with a search for lower electronic states, in the DFT code (5 atoms): 404 s on 32 vCPUs (AMD EPYC 9755).", "PBEsol relaxation of the crystal, with a search for lower electronic states, in the DFT code (5 atoms): 131 s on 32 vCPUs (AMD EPYC).", "RPBE relaxation of the crystal, with a search for lower electronic states, in the DFT code (5 atoms): 318 s on 32 vCPUs (AMD EPYC 9755).", "r²SCAN Fermi surface, in the DFT code (5 atoms): 34 s on 16 vCPUs (Intel Xeon 6975P-C).", "PBEsol Fermi surface, in the DFT code (5 atoms): 9 s on 16 vCPUs (AMD EPYC).", "RPBE Fermi surface, in the DFT code (5 atoms): 17 s on 16 vCPUs (AMD EPYC 9755).", "r²SCAN with spin–orbit coupling Fermi surface, in the DFT code (5 atoms): 67 s on 16 vCPUs (Intel Xeon 6975P-C).", "LAK Fermi surface, in the DFT code (5 atoms): 66 s on 16 vCPUs (Intel Xeon).", "TASK Fermi surface, in the DFT code (5 atoms): 15 s on 16 vCPUs (AMD EPYC).", "HSE06 Fermi surface, in the DFT code (5 atoms): 96 s on 16 vCPUs (Intel Xeon).", "HSE06 Fermi surface after a search for lower electronic states, in the DFT code (5 atoms): 242 s on 16 vCPUs (Intel Xeon 6975P-C)."]}